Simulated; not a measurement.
{"material": "P4/nmm Ta₂Se(001) on P-4m2 HgCdTe₂(001) [zincblende (100)]", "family": "metals on semiconductors and insulators", "design": {"substrate": "HgCdTe2", "film": "Ta2Se", "fit": 1}, "method": "One abrupt interface between two stoichiometric slabs in vacuum, at 0 K, with the film strained to the substrate. Indices are on the axes of each space group's standard setting. Each crystal was relaxed beforehand in r²SCAN+rVV10 in VASP. The learned potential PET-MAD ranked its faces and endings, and with D3 chose the arrangement, and but for magnetic metals and some other magnets set the film's thinning and inner displacements and each slab's far face, which DFT holds as they are. r²SCAN+rVV10 in our DFT code (PAW, 480 eV, dipole correction) relaxed up to 6 Å on each side of the interface, and the same atoms of each slab alone, for up to three pairs of endings. The values are those of the pair with the highest work of separation less the cost of its two cuts, which is the potential's less what the bare slabs gain in DFT. Band edges are those of the unstrained bulk crystals in HSE06, plus any spin–orbit shift from r²SCAN in VASP, lined up by the atoms' potentials in each slab's middle, and followed to the interface along any field there.", "check_against_measurements": {"summary": "The barriers were compared with published measurements on 249 pairs, whatever face was measured and with a pair's two barriers related by its measured gap, and were 0.45 eV off for electrons and 0.53 for holes (root mean square), with the largest misses on wide gaps. Their differences between two substrates under one metal beat predicting none, though for electrons only narrowly without the gaps of over 5 eV, but those between two metals on one substrate didn't: they were 0.44 eV off against 0.38, though 70% of those measured at 0.2 eV or more had the right sign. The works were compared with those of 62 pairs, mostly from liquid drops on ceramics or glass and then raised by 28% (the median by which the solid metals' calculated surface energies exceed their liquids' measured surface tensions), and were 0.76 J/m² too high on average, most of all on nitrides, SiC and diamond, and their differences were worse than predicting none (1.04 against 0.54 J/m²). The dipole is unchecked. Where two metals' barriers were calculated to differ by 0.65 eV or more, the measured difference was typically a third of that, so a ranking of metals is the calculation's, and may not hold in real contacts. The 25 electron barriers that were calculated at 0.6 eV or less, with 1.5 eV or more for holes, were 0.5 eV too low on average. About a fifth of the library was added after this comparison: most of its magnets, ordered alloys and semimetals, every crystal of over 24 atoms, and those with Pr, Nd or a noble gas. Eleven electron barriers with those metals, seven of them Cr's, were then 0.77 eV off, or 0.43 without Cr on BN, which was 2.2 eV too low. Three more were stopped unfinished.", "properties": {"electron barrier": {"bar": "missed, with an error in a change of substrate of 0.63 eV, against a bar of 0.40 and 1.31 for predicting no change", "least_change_taken_as_resolved": "0.65 eV"}, "hole barrier": {"bar": "missed, with an error in a change of substrate of 0.80 eV, against a bar of 0.40 and 1.71 for predicting no change", "least_change_taken_as_resolved": "0.8 eV"}}, "failed": {"a barrier's change between two metals on one substrate": "an error of 0.44 eV, against a bar of 0.40 and 0.38 for predicting no change", "work of separation": "an error in a change of 1.04 J/m², against a bar of 0.45 and 0.54 for predicting no change"}}, "warnings": ["Spin–orbit coupling may close or invert HgCdTe₂'s gap, which these edges don't allow for, so they may be out by a few tenths of an eV.", "Under this face, HgCdTe₂'s ordered cell has planes with unlike shares of Hg and Cd, where a random alloy's are alike. So its bare levels and the values belong to this ordering and ending, and needn't be the alloy's.", "HgCdTe₂ is a small ordered cell, which stands for a crystal whose mixed atoms are usually disordered. Its gap and band edges may differ from a random one's by a few tenths of an eV.", "Nothing tests how far the two crystals would react in time, or whether this interface could be grown. Other faces, endings or oxygen contents can give very different values."], "caution": "Some of these results are doubtful; see the notes after them.", "substrate": {"formula": "HgCdTe2", "space_group": "P-4m2", "lattice_lengths_A": [4.609, 4.609, 6.555], "face": "(001)", "cells_in_the_ending": 2, "outer_planes_before_relaxing": "Hg, Te₂ at 1.6 Å", "on_the_relaxed_bare_face": "each element's outermost atom lies at a depth of 0.0 Å for Hg, 0.1 Å for Te and 1.8 Å for Cd", "hse06_gap_eV": 0.43, "r2scan_rvv10_gap_without_spin_orbit_coupling_eV": 0.29, "spin_orbit_coupling_included": true, "bare_ionisation_energy_eV": 5.08, "bare_electron_affinity_eV": 4.64}, "film": {"formula": "Ta2Se", "space_group": "P4/nmm", "lattice_lengths_A": [3.366, 3.366, 9.98], "face": "(001)", "cells_in_the_ending": 1, "outer_planes_before_relaxing": "Se, Ta at 1.2 Å, Ta at 2.8 Å", "on_the_relaxed_bare_face": "each element's outermost atom lies at a depth of 0.0 Å for Se and 1.3 Å for Ta", "note": "The lattice lengths are the unstrained crystal's, and the bare levels the strained film's.", "bare_work_function_eV": 3.73}, "fit": "4 cells of Ta₂Se(001) on 2 of HgCdTe₂(001), with [010] along [110], in 42.5 Å² and 80 atoms; the film is strained by −3.2% and −3.2% in the plane and +3.7% along its normal", "values": {"electron_barrier_eV": -0.45, "hole_barrier_eV": 0.88, "work_of_separation_J_per_m2": 0.37, "shortest_distance_across_A": 3.11, "interface_dipole_eV": -0.47}, "standard_errors": {"electron_barrier_eV": 0.45, "hole_barrier_eV": 0.45, "interface_dipole_eV": 0.45}, "definitions": {"electron_barrier_eV": "The substrate's conduction edge less the Fermi level.", "hole_barrier_eV": "The Fermi level less the substrate's valence edge.", "work_of_separation_J_per_m2": "The energy to part the interface into two relaxed slabs, with the film still strained.", "shortest_distance_across_A": "The shortest distance between an atom of the substrate and one of the film.", "interface_dipole_eV": "How far joining raises the film's levels against the substrate's, from where a common vacuum level puts them.", "standard_errors": "Rough allowances for tied endings, a field in a slab, charge in r²SCAN's bands or a semimetal's gap on the k-mesh. They aren't statistical, and leave out the method's own error."}, "search": ["the learned potential PET-MAD, with D3's dispersion, relaxed 32 placings, and has a work of separation of 0.38 J/m² for this one", "HgCdTe₂(001) is made neutral by a partly filled outer plane, and ends, before relaxing and in 2 cells of its face, in Hg, Te₂ at 1.6 Å", "Ta₂Se ends, before relaxing and in one cell of its face, in Se, Ta at 1.2 Å, Ta at 2.8 Å", "HgCdTe₂'s indices are on its ordered cell's axes, and its (001) is the (100) face of its parent zincblende"], "other_endings": [], "bonding": "shortest distance across 3.11 Å (Se–Hg, the film's atom first); contacts within 1.17 times their covalent radii and 0.7 Å of both atoms' shortest: none", "structure": {"cell_A": [[4.609, 4.609, 0.0], [-4.609, 4.609, 0.0], [0.0, 0.0, 57.6]], "symbols": "Hg Te Te Cd Cd Te Te Hg Hg Te Te Cd Cd Te Te Hg Hg Te Te Cd Cd Te Te Hg Hg Te Te Cd Cd Te Te Hg Se Ta Ta Ta Ta Se Se Ta Ta Ta Ta Se Se Ta Ta Ta Ta Se Se Ta Ta Ta Ta Se Se Ta Ta Ta Ta Se Se Ta Ta Ta Ta Se Se Ta Ta Ta Ta Se Se Ta Ta Ta Ta Se", "substrate_atoms": 32, "positions_from_the_learned_potential_A": [[0.0, 0.0, 6.69], [0.0, 6.58, 6.8], [-0.0, 2.63, 6.81], [-2.3, 6.91, 8.5], [2.3, 6.9, 8.5], [2.32, 4.6, 10.13], [-2.32, 4.6, 10.13], [0.0, 0.0, 11.78], [0.0, 4.61, 11.78], [-0.0, 6.91, 13.43], [0.0, 2.3, 13.43], [-2.3, 6.91, 15.06], [2.3, 6.91, 15.06], [2.3, 4.61, 16.69], [-2.3, 4.61, 16.69], [0.0, 0.0, 18.34], [0.0, 4.61, 18.34], [-0.0, 6.91, 19.98], [0.0, 2.3, 19.98], [-2.3, 6.91, 21.61], [2.3, 6.91, 21.61], [2.3, 4.61, 23.25], [-2.3, 4.61, 23.25], [0.0, 0.0, 24.89], [0.0, 4.61, 24.89], [-0.01, 6.9, 26.55], [-0.01, 2.32, 26.55], [2.3, 2.3, 28.15], [2.3, 6.91, 28.16], [2.62, 4.61, 29.84], [-2.64, 4.61, 29.84], [-0.01, 4.6, 30.04], [2.27, 4.64, 50.91], [2.27, 2.33, 49.64], [2.28, 4.63, 47.98], [2.28, 2.33, 46.42], [2.28, 4.63, 44.74], [2.28, 2.33, 43.45], [2.28, 4.63, 40.6], [2.28, 2.33, 39.31], [2.28, 4.63, 37.63], [2.27, 2.33, 36.07], [2.28, 4.63, 34.43], [2.27, 2.33, 33.13], [-0.03, 2.33, 50.91], [4.58, 4.63, 49.64], [-0.03, 2.33, 47.98], [4.58, 4.63, 46.42], [-0.03, 2.33, 44.74], [4.58, 4.63, 43.45], [-0.03, 2.33, 40.6], [4.58, 4.63, 39.31], [-0.03, 2.33, 37.63], [4.58, 4.63, 36.07], [-0.03, 2.32, 34.42], [4.58, 4.64, 33.14], [-0.03, 6.94, 50.91], [-0.03, 4.63, 49.64], [-0.03, 6.94, 47.98], [-0.03, 4.63, 46.42], [-0.03, 6.94, 44.74], [-0.03, 4.63, 43.45], [-0.03, 6.94, 40.6], [-0.03, 4.63, 39.31], [-0.03, 6.94, 37.63], [-0.03, 4.63, 36.1], [-0.03, 6.95, 34.42], [-0.03, 4.64, 33.16], [-2.34, 4.64, 50.91], [2.27, 6.94, 49.64], [-2.33, 4.63, 47.98], [2.28, 6.94, 46.42], [-2.33, 4.63, 44.74], [2.28, 6.94, 43.45], [-2.33, 4.63, 40.6], [2.28, 6.94, 39.31], [-2.33, 4.63, 37.63], [2.28, 6.94, 36.08], [-2.34, 4.63, 34.43], [2.27, 6.94, 33.13]], "relaxed_positions_A": [[0.0, 0.0, 6.69], [0.0, 6.58, 6.8], [-0.0, 2.63, 6.81], [-2.3, 6.91, 8.5], [2.3, 6.9, 8.5], [2.32, 4.6, 10.13], [-2.32, 4.6, 10.13], [0.0, 0.0, 11.78], [0.0, 4.61, 11.78], [0.0, 6.91, 13.43], [0.0, 2.3, 13.43], [-2.3, 6.91, 15.06], [2.3, 6.91, 15.06], [2.3, 4.61, 16.69], [-2.3, 4.61, 16.69], [0.0, 0.0, 18.34], [0.0, 4.61, 18.34], [0.0, 6.91, 19.98], [0.0, 2.3, 19.98], [-2.3, 6.91, 21.61], [2.3, 6.91, 21.61], [2.3, 4.61, 23.25], [-2.3, 4.61, 23.25], [0.0, 0.0, 24.89], [0.0, 4.61, 24.89], [-0.01, 6.9, 26.53], [-0.01, 2.32, 26.53], [2.3, 2.31, 28.16], [2.3, 6.92, 28.16], [2.63, 4.61, 29.84], [-2.65, 4.61, 29.84], [-0.01, 4.61, 30.05], [2.27, 4.64, 50.94], [2.28, 2.33, 49.67], [2.28, 4.63, 48.01], [2.28, 2.33, 46.46], [2.28, 4.63, 44.78], [2.28, 2.33, 43.49], [2.28, 4.63, 40.64], [2.28, 2.33, 39.35], [2.28, 4.63, 37.67], [2.28, 2.33, 36.09], [2.28, 4.63, 34.44], [2.28, 2.33, 33.13], [-0.03, 2.33, 50.94], [4.58, 4.63, 49.67], [-0.03, 2.33, 48.01], [4.58, 4.63, 46.46], [-0.03, 2.33, 44.78], [4.58, 4.63, 43.49], [-0.03, 2.33, 40.64], [4.58, 4.63, 39.35], [-0.03, 2.33, 37.67], [4.58, 4.63, 36.09], [-0.03, 2.33, 34.43], [4.58, 4.63, 33.14], [-0.03, 6.94, 50.94], [-0.03, 4.63, 49.67], [-0.03, 6.94, 48.01], [-0.03, 4.63, 46.46], [-0.03, 6.94, 44.78], [-0.03, 4.63, 43.49], [-0.03, 6.94, 40.64], [-0.03, 4.63, 39.35], [-0.03, 6.94, 37.67], [-0.03, 4.63, 36.09], [-0.03, 6.94, 34.43], [-0.03, 4.63, 33.16], [-2.33, 4.64, 50.94], [2.28, 6.94, 49.67], [-2.33, 4.63, 48.01], [2.28, 6.94, 46.46], [-2.33, 4.63, 44.78], [2.28, 6.94, 43.49], [-2.33, 4.63, 40.64], [2.28, 6.94, 39.35], [-2.33, 4.63, 37.67], [2.28, 6.94, 36.09], [-2.33, 4.63, 34.44], [2.28, 6.94, 33.13]], "largest_force_eV_per_A": 0.038}, "notes_on_the_results": {"known_limit": "Against measurements of liquid metals on crystals with a gap, this method's works of separation did worse than predicting no change. They are those of ideal, clean faces, and can be many times the measured ones, above all on diamond, SiC and nitrides. ", "warnings": ["HgCdTe₂'s bare levels, and so the dipole, are those of its partly filled plane, and may be far from a real surface's. So may the line-up, where the crystals hardly bond.", "The Fermi level has reached r²SCAN's own conduction band, whose carriers hold it back, so the barriers are less sure. The edges are read just behind the relaxed atoms.", "A negative barrier's size isn't reliable, since the edges were corrected after the charge had settled, and the k-mesh misses the band's extremum. It means that there is little or no barrier, and that the other is about the gap.", "The joined cell has rearranged, moving an atom of Hg in HgCdTe₂ by 1.4 Å, and another search could end elsewhere.", "Alone, the slab of HgCdTe₂ has rearranged, moving an atom of Hg by 1.5 Å, much as in the joined cell. Its bare levels are that slab's, and the work is measured against it."]}, "run_times": ["structure search with the learned potential PET-MAD and D3 (80 atoms): 155 s on 16 vCPUs (AMD EPYC).", "r²SCAN+rVV10 potentials and edges of a bulk crystal in our DFT code (4 atoms): 4 s on 16 vCPUs (AMD EPYC).", "HSE06 band edges of a bulk crystal in our DFT code (4 atoms): 8 s on 16 vCPUs (AMD EPYC).", "r²SCAN+rVV10 relaxation of a slab in our DFT code, 3 runs (32 to 80 atoms): 64 to 938 s each on 16 vCPUs (Intel Xeon).", "r²SCAN+rVV10 single point of a slab in our DFT code, 3 runs (32 to 80 atoms): 54 to 736 s each on 16 vCPUs (Intel Xeon)."]}